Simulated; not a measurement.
{"formula": "SrV2O2F8", "space_group": "C2/m", "property": "infrared spectrum", "method": {"name": "r²SCAN+rVV10, from the harmonic vibrations at Γ and the Born charges, with the response to a field in r²SCAN", "program": "dft", "known_error": "In our tests of r²SCAN on 200 measured infrared and Raman lines of 41 crystals, half of the frequencies were within 1.6% and nine in ten within 7%, soft ones worst, but no intensity was compared with a measurement."}, "notes": ["By symmetry, the optical modes are 11Ag + 7Bg, seen in Raman spectra alone; and 7Au + 11Bu, seen in infrared spectra alone.", "Only a few kinds of bond are examined in naming a mode's motion, so it may also stretch others.", "The lines are at their harmonic, transverse frequencies, and a negative one is imaginary. Stability away from Γ wasn't calculated. Intensities are areas, averaged over directions and for a mole of the formula as it's written. A relative one has the largest as 100, and is null where symmetry forbids the line. Brackets give the direction of the field that is absorbed. Only the main shares of the kinetic energy are given.", "The remaining notes are on the crystal's structure and ground state.", "In our tests on thirteen oxides of pentavalent V, the gap in r²SCAN was from 13% narrower than the measured one to 30% wider, and more often wider."], "caution": "Some of these results are doubtful; see the notes after them.", "values": {"infrared_active_lines": 18, "strongest_line_cm-1": null, "as_calculated_for_the_unstable_structure": {"strongest_line_cm-1": 625, "its_intensity_km_per_mol": 1425, "total_intensity_km_per_mol": 4265, "highest_polar_longitudinal_frequency_cm-1": 1139, "lines": [{"frequency_cm-1": -48, "symmetry": "Bg", "relative_intensity": null, "raman_active": true, "kinetic_energy": "F 93%"}, {"frequency_cm-1": 47, "symmetry": "Au (∥ b)", "relative_intensity": 0, "raman_active": false, "kinetic_energy": "F 95%"}, {"frequency_cm-1": 88, "symmetry": "Bg", "relative_intensity": null, "raman_active": true, "kinetic_energy": "F 56%, O 31%"}, {"frequency_cm-1": 94, "symmetry": "Ag", "relative_intensity": null, "raman_active": true, "kinetic_energy": "F 56%, V 36%"}, {"frequency_cm-1": 118, "symmetry": "Bu (⊥ b)", "relative_intensity": 8, "raman_active": false, "kinetic_energy": "Sr 48%, F 45%"}, {"frequency_cm-1": 123, "symmetry": "Bu (⊥ b)", "relative_intensity": 5, "raman_active": false, "kinetic_energy": "Sr 66%, O 16%"}, {"frequency_cm-1": 126, "symmetry": "Au (∥ b)", "relative_intensity": 6, "raman_active": false, "kinetic_energy": "F 61%, Sr 33%"}, {"frequency_cm-1": 141, "symmetry": "Ag", "relative_intensity": null, "raman_active": true, "kinetic_energy": "F 56%, O 23%, V 22%"}, {"frequency_cm-1": 141, "symmetry": "Bg", "relative_intensity": null, "raman_active": true, "kinetic_energy": "F 82%, V 17%"}, {"frequency_cm-1": 168, "symmetry": "Bu (⊥ b)", "relative_intensity": 0, "raman_active": false, "kinetic_energy": "F 47%, O 22%, Sr 20%"}, {"frequency_cm-1": 174, "symmetry": "Au (∥ b)", "relative_intensity": 9, "raman_active": false, "kinetic_energy": "Sr 40%, F 33%, O 26%"}, {"frequency_cm-1": 195, "symmetry": "Ag", "relative_intensity": null, "raman_active": true, "kinetic_energy": "F 82%, V 15%"}, {"frequency_cm-1": 210, "symmetry": "Bu (⊥ b)", "relative_intensity": 4, "raman_active": false, "kinetic_energy": "F 80%"}, {"frequency_cm-1": 215, "symmetry": "Ag", "relative_intensity": null, "raman_active": true, "kinetic_energy": "F 57%, O 31%"}, {"frequency_cm-1": 243, "symmetry": "Bu (⊥ b)", "relative_intensity": 7, "raman_active": false, "kinetic_energy": "F 78%"}, {"frequency_cm-1": 245, "symmetry": "Bg", "relative_intensity": null, "raman_active": true, "kinetic_energy": "F 70%, O 15%"}, {"frequency_cm-1": 268, "symmetry": "Ag", "relative_intensity": null, "raman_active": true, "kinetic_energy": "F 78%, V 16%"}, {"frequency_cm-1": 283, "symmetry": "Au (∥ b)", "relative_intensity": 1, "raman_active": false, "kinetic_energy": "F 77%, O 17%"}, {"frequency_cm-1": 289, "symmetry": "Bu (⊥ b)", "relative_intensity": 10, "raman_active": false, "kinetic_energy": "F 60%, V 26%"}, {"frequency_cm-1": 325, "symmetry": "Ag", "relative_intensity": null, "raman_active": true, "kinetic_energy": "F 62%, O 26%"}, {"frequency_cm-1": 334, "symmetry": "Bg", "relative_intensity": null, "raman_active": true, "kinetic_energy": "F 96%"}, {"frequency_cm-1": 334, "symmetry": "Bu (⊥ b)", "relative_intensity": 1, "raman_active": false, "kinetic_energy": "F 48%, O 34%, V 16%"}, {"frequency_cm-1": 337, "symmetry": "Au (∥ b)", "relative_intensity": 0, "raman_active": false, "kinetic_energy": "F 90%"}, {"frequency_cm-1": 344, "symmetry": "Bg", "relative_intensity": null, "raman_active": true, "kinetic_energy": "F 43%, O 41%, V 15%", "motion": "turns VO groups"}, {"frequency_cm-1": 347, "symmetry": "Au (∥ b)", "relative_intensity": 0, "raman_active": false, "kinetic_energy": "F 46%, O 33%, V 18%"}, {"frequency_cm-1": 348, "symmetry": "Ag", "relative_intensity": null, "raman_active": true, "kinetic_energy": "F 60%, O 26%"}, {"frequency_cm-1": 468, "symmetry": "Bu (⊥ b)", "relative_intensity": 2, "raman_active": false, "kinetic_energy": "F 98%", "motion": "stretches V–F"}, {"frequency_cm-1": 475, "symmetry": "Ag", "relative_intensity": null, "raman_active": true, "kinetic_energy": "F 98%", "motion": "stretches V–F"}, {"frequency_cm-1": 601, "symmetry": "Bu (⊥ b)", "relative_intensity": 64, "raman_active": false, "kinetic_energy": "F 70%, V 30%", "motion": "stretches V–F"}, {"frequency_cm-1": 614, "symmetry": "Ag", "relative_intensity": null, "raman_active": true, "kinetic_energy": "F 69%, V 29%", "motion": "stretches V–F"}, {"frequency_cm-1": 618, "symmetry": "Bg", "relative_intensity": null, "raman_active": true, "kinetic_energy": "F 59%, V 40%", "motion": "stretches V–F"}, {"frequency_cm-1": 625, "symmetry": "Au (∥ b)", "relative_intensity": 100, "raman_active": false, "kinetic_energy": "F 58%, V 41%", "motion": "stretches V–F"}, {"frequency_cm-1": 652, "symmetry": "Bu (⊥ b)", "relative_intensity": 30, "raman_active": false, "kinetic_energy": "F 82%, V 16%", "motion": "stretches V–F"}, {"frequency_cm-1": 658, "symmetry": "Ag", "relative_intensity": null, "raman_active": true, "kinetic_energy": "F 83%, V 16%", "motion": "stretches V–F"}, {"frequency_cm-1": 1103, "symmetry": "Bu (⊥ b)", "relative_intensity": 48, "raman_active": false, "kinetic_energy": "O 75%, V 25%", "motion": "stretches V–O"}, {"frequency_cm-1": 1116, "symmetry": "Ag", "relative_intensity": null, "raman_active": true, "kinetic_energy": "O 74%, V 26%", "motion": "stretches V–O"}]}}, "structure": {"cell": {"a": 7.466, "b": 7.638, "c": 7.207, "beta": 116.1}, "sites": [["Sr", "2a", 0, 0, 0], ["V", "4i", 0.3461, 0, 0.7369], ["O", "4i", 0.3223, 0, 0.5116], ["F", "4i", 0.0954, 0, 0.7103], ["F", "4i", 0.3801, 0, 0.0963], ["F", "8j", 0.1433, 0.2683, 0.2048]], "relaxed_in": "r²SCAN+rVV10", "starting_structure": "a guess, made by putting other elements into another crystal's structure, and relaxing or resizing it with learned potentials"}, "ground_state": {"method": "r²SCAN+rVV10", "program": "dft", "energy_above_hull_meV_per_atom": 0, "magnetic_order": "none"}, "notes_on_the_results": {"notes": ["No line or strength counts as a value, since the structure is unstable.", "The Born charges, as means over directions and each element's atoms, are 2.92 for Sr, 3.67 for V, −0.81 for O and −1.08 for F. A line's dipole needn't follow from the mean Born charges, since their principal values run from −1.70 to −0.37 for O and from −2.14 to −0.49 for F.", "An imaginary frequency means that in r²SCAN+rVV10 the crystal would distort along that vibration. Moving the atoms along the vibration at 48i cm⁻¹ would lower the space group to P-1."]}, "run_times": {"this_property": ["r²SCAN+rVV10 finite-difference Γ-point phonons with their ground state (13 atoms, 54 k-points): 31 s on 16 vCPUs (AMD EPYC).", "r²SCAN DFPT permittivity and Born charges with their ground state (13 atoms, 54 k-points, further k-points of its own for the field's response): 16 s on 16 vCPUs (AMD EPYC).", "Together these used 13 vCPU-minutes."]}}